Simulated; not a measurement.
{"title": "A molecule breaks one of a surface atom's bonds (the etchant: Cl₂; the proton's relay: none; the surface: Si(111), with one Br on each top Si atom; the site: 1; the bond: to *Si (a back bond); the atom's end groups: Br₂; the atom's bonds to the solid: 2; the earlier steps: 1 × Br₂)", "sort": "a molecule breaks one of a surface atom's bonds", "series": [{"series": "A molecule breaks one of a surface atom's bonds (the proton's relay: none; the surface: Si(111), with one Br on each top Si atom; the site: 1; the bond: to *Si (a back bond); the atom's end groups: Br₂; the atom's bonds to the solid: 2; the earlier steps: 1 × Br₂)", "what_changes": "the etchant", "here": "Cl₂"}, {"series": "A molecule breaks one of a surface atom's bonds (the etchant: Cl₂; the proton's relay: none; the atom's end groups: Br₂; the atom's bonds to the solid: 2; the earlier steps: 1 × Br₂; the kind of bond: one to the solid)", "what_changes": "the surface and its site", "here": "Si(111), with one Br on each top Si atom; site 1; (*Si)₂SiBr₂; bond to *Si (a back bond)"}, {"series": "A molecule breaks one of a surface atom's bonds (the etchant: Cl₂; the proton's relay: none; the surface: Si(111), with one Br on each top Si atom; the site: 1; the atom's end groups at first: Br; the kind of bond: one to the solid; the earlier steps' gas: Br₂)", "what_changes": "the number of earlier steps on that atom", "here": "1, (*Si)₂SiBr₂, bond to *Si (a back bond)"}], "method": "The structures were to be converged with r²SCAN+rVV10 on a slab, in VASP 6.6.1, after any search for them with a learned potential.", "no_result": "The step wasn't searched, since the product of the earlier step (*Si)₃SiBr + Br₂(g) → (*Si)₂SiBr₂ + *SiBr rearranged as it relaxed. ", "run_times": ["r²SCAN+rVV10 relaxation in VASP, with the learned potential PET-MAD choosing the steps (72 atoms): 594 s on 16 vCPUs (AMD EPYC).", "r²SCAN+rVV10 single point in VASP, after a rough start in RPBE, 5 runs (72 to 74 atoms): 288 to 1,949 s each on 32 vCPUs (AMD EPYC, Intel Xeon).", "search for the lowest product with the learned potential PET-MAD and D3(BJ), 2 runs (74 atoms): 148 to 214 s each on 16 vCPUs (AMD EPYC).", "r²SCAN+rVV10 relaxation in VASP, with the learned potential PET-MAD choosing the steps, 4 runs (72 to 74 atoms): 372 to 972 s each on 32 vCPUs (AMD EPYC).", "r²SCAN+rVV10 relaxation of a molecule in VASP, with the learned potential PET-MAD choosing the steps (2 atoms): 223 s on 8 vCPUs (AMD EPYC).", "r²SCAN+rVV10 single point of a molecule in VASP, after a rough start in RPBE (2 atoms): 199 s on 8 vCPUs (AMD EPYC)."]}